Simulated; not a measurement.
{"material": "P4₂/mnm GeO₂(101) on Pbam Ca₂SnO₄(111)", "family": "junctions of semiconductors and insulators", "design": {"substrate": "Ca2SnO4", "film": "GeO2", "fit": 1}, "method": "One abrupt interface between two stoichiometric slabs in vacuum, at 0 K, with the film strained to the substrate. Indices are on the axes of each space group's standard setting. Each crystal was relaxed beforehand in r²SCAN+rVV10 in VASP. The learned potential PET-MAD ranked its faces and endings, and with D3 chose the arrangement, and but for magnetic metals and some other magnets set the film's thinning and inner displacements and each slab's far face, which DFT holds as they are. r²SCAN+rVV10 in our DFT code (PAW, 480 eV, dipole correction) relaxed up to 6 Å on each side of the interface, and the same atoms of each slab alone, for up to three pairs of endings. The values are those of the pair with the highest work of separation less the cost of its two cuts, which is the potential's less what the bare slabs gain in DFT. Band edges are those of the unstrained bulk crystals in HSE06, plus any spin–orbit shift from r²SCAN in VASP, lined up by the atoms' potentials in each slab's middle, and followed to the interface along any field there.", "check_against_measurements": {"summary": "The valence offsets were compared with published measurements on 103 pairs, whatever face was measured, and the conduction offsets on 40, many of them derived from measured gaps. They were 0.91 and 0.93 eV off (root mean square). Half of the valence offsets were within 0.38 eV, but 19 missed by over 1 eV, and the worst by 3.9 eV. Sorted afterwards, those with a face that is said to be made neutral by a partly filled plane, or with a warning of a field, did no better than predicting no change, and those with a gap of over 6 eV were about 1.2 eV off. The work and the dipole are unchecked. About a fifth of the library was added after this comparison: most of its magnets, ordered alloys and semimetals, every crystal of over 24 atoms, and those with Pr, Nd or a noble gas.", "properties": {"valence offset": {"bar": "missed, with a mean error in a change of 0.92 eV, against a bar of 0.35 and 1.76 for predicting no change", "least_change_taken_as_resolved": "0.95 eV"}, "conduction offset": {"bar": "missed, with a mean error in a change of 0.70 eV, against a bar of 0.35 and 1.42 for predicting no change", "least_change_taken_as_resolved": "0.95 eV"}}}, "warnings": ["Nothing tests how far the two crystals would react in time, or whether this interface could be grown. Other faces, endings or oxygen contents can give very different values."], "caution": "Some of these results are doubtful; see the notes after them.", "substrate": {"formula": "Ca2SnO4", "space_group": "Pbam", "lattice_lengths_A": [5.748, 9.68, 3.268], "face": "(111)", "cells_in_the_ending": 1, "outer_planes_before_relaxing": "CaO₃, CaO at 0.7 Å, Sn₂O at 1.0 Å, Ca at 1.2 Å", "on_the_relaxed_bare_face": "each element's outermost atom lies at a depth of 0.0 Å for O, 0.3 Å for Ca and 1.0 Å for Sn", "hse06_gap_eV": 4.47, "r2scan_rvv10_gap_without_spin_orbit_coupling_eV": 3.46, "spin_orbit_coupling_included": true, "bare_ionisation_energy_eV": 6.29, "bare_electron_affinity_eV": 1.81}, "film": {"formula": "GeO2", "space_group": "P4_2/mnm", "lattice_lengths_A": [4.4, 4.4, 2.875], "face": "(101)", "cells_in_the_ending": 1, "outer_planes_before_relaxing": "O₂, Ge₂ at 0.7 Å, O₂ at 1.5 Å, O₂ at 2.4 Å", "on_the_relaxed_bare_face": "each element's outermost atom lies at a depth of 0.0 Å for O and 0.8 Å for Ge", "note": "The lattice lengths are the unstrained crystal's, and the bare levels the strained film's.", "hse06_gap_eV": 3.75, "r2scan_rvv10_gap_without_spin_orbit_coupling_eV": 2.51, "spin_orbit_coupling_included": true, "bare_ionisation_energy_eV": 8.91, "bare_electron_affinity_eV": 5.16}, "fit": "3 cells of GeO₂(101) on 1 of Ca₂SnO₄(111), with [1-1-1] along [10-1], in 66.7 Å² and 242 atoms; the film is strained by −0.3% and −3.6% in the plane and +1.5% along its normal", "values": {"valence_offset_eV": -0.15, "conduction_offset_eV": -0.87, "work_of_separation_J_per_m2": 1.41, "shortest_distance_across_A": 1.88, "interface_dipole_eV": 2.48, "alignment": "between types I and II, as the two valence edges are nearly level"}, "standard_errors": {}, "definitions": {"valence_offset_eV": "The film's valence edge less the substrate's.", "conduction_offset_eV": "The film's conduction edge less the substrate's.", "work_of_separation_J_per_m2": "The energy to part the interface into two relaxed slabs, with the film still strained.", "shortest_distance_across_A": "The shortest distance between an atom of the substrate and one of the film.", "interface_dipole_eV": "How far joining raises the film's levels against the substrate's, from where a common vacuum level puts them."}, "search": ["the learned potential PET-MAD, with D3's dispersion, relaxed 32 placings, and has a work of separation of 1.40 J/m² for this one", "Ca₂SnO₄ ends, before relaxing and in one cell of its face, in CaO₃, CaO at 0.7 Å, Sn₂O at 1.0 Å, Ca at 1.2 Å", "GeO₂ ends, before relaxing and in one cell of its face, in O₂, Ge₂ at 0.7 Å, O₂ at 1.5 Å, O₂ at 2.4 Å"], "other_endings": [], "bonding": "shortest distance across 1.88 Å (Ge–O, the film's atom first); contacts within 1.17 times their covalent radii and 0.7 Å of both atoms' shortest: Ge–O 4.5 per nm² at 1.88–1.97 Å, O–Sn 1.5 per nm² at 2.15 Å, O–Ca 9.0 per nm² at 2.20–2.55 Å, Ge–Ca 1.5 per nm² at 2.85 Å", "structure": {"cell_A": [[6.612, 0.0, 0.0], [1.615, 10.089, 0.0], [0.0, 0.0, 51.2]], "symbols": "O O Ca O Ca O Sn Sn O Ca O Ca O O O O Ca O Ca O Sn Sn O Ca O Ca O O O O Ca O Ca O Sn Sn O Ca O Ca O O O O Ca O Ca O Sn Sn O Ca O Ca O O O O Ca O Ca O Sn Sn O Ca O Ca O O O O Ca O Ca O Sn Sn O Ca O Ca O O O O Ca O Ca O Sn Sn O Ca O Ca O O O O Ge Ge O O O O Ge Ge O O O O Ge Ge O O O O Ge Ge O O O O Ge Ge O O O O Ge Ge O O O O Ge Ge O O O O Ge Ge O O O O Ge Ge O O O O Ge Ge O O O O Ge Ge O O O O Ge Ge O O O O Ge Ge O O O O Ge Ge O O O O Ge Ge O O O O Ge Ge O O O O Ge Ge O O O O Ge Ge O O O O Ge Ge O O O O Ge Ge O O O O Ge Ge O O O O Ge Ge O O O O Ge Ge O O O O Ge Ge O O", "substrate_atoms": 98, "positions_from_the_learned_potential_A": [[7.23, 8.72, 6.62], [1.83, 0.02, 6.93], [6.73, 3.78, 6.87], [5.85, 5.8, 7.05], [5.01, 8.51, 7.06], [4.54, 3.34, 7.24], [4.02, 5.23, 7.7], [6.55, 0.04, 7.6], [3.27, 7.06, 7.65], [2.81, 1.87, 7.76], [2.01, 4.48, 8.01], [7.61, 6.91, 7.99], [4.55, 0.5, 8.45], [0.41, 1.94, 8.22], [5.71, 7.8, 9.27], [1.76, 9.22, 9.46], [5.21, 2.7, 9.52], [4.23, 4.99, 9.73], [3.45, 7.73, 9.9], [2.92, 2.48, 10.02], [2.24, 4.38, 10.2], [6.37, 9.46, 10.21], [1.61, 6.29, 10.29], [1.11, 1.11, 10.5], [6.94, 3.71, 10.79], [5.97, 6.06, 10.85], [4.44, 9.7, 11.1], [5.46, 1.05, 11.13], [4.09, 6.96, 12.01], [6.71, 8.41, 12.04], [3.61, 1.97, 12.23], [2.6, 4.27, 12.3], [1.81, 6.9, 12.61], [1.34, 1.7, 12.76], [0.66, 3.6, 12.91], [4.77, 8.64, 12.91], [6.58, 5.5, 13.07], [6.11, 0.3, 13.22], [5.33, 2.93, 13.52], [4.31, 5.23, 13.6], [2.83, 8.88, 13.79], [3.84, 0.24, 13.81], [2.47, 6.16, 14.74], [5.1, 7.61, 14.76], [2.0, 1.17, 14.95], [0.98, 3.47, 15.03], [6.81, 6.1, 15.33], [6.34, 0.9, 15.49], [5.65, 2.8, 15.64], [3.15, 7.84, 15.64], [4.97, 4.7, 15.79], [6.11, 9.59, 15.94], [3.71, 2.13, 16.25], [2.7, 4.43, 16.33], [7.82, 8.08, 16.52], [3.84, 9.53, 16.54], [7.47, 5.36, 17.47], [3.48, 6.81, 17.49], [0.38, 0.37, 17.68], [5.98, 2.67, 17.76], [5.2, 5.3, 18.06], [4.72, 0.1, 18.21], [4.04, 2.0, 18.37], [1.54, 7.04, 18.37], [3.35, 3.9, 18.52], [4.5, 8.79, 18.67], [2.1, 1.33, 18.98], [1.08, 3.63, 19.05], [6.21, 7.28, 19.24], [2.22, 8.73, 19.26], [5.79, 4.57, 20.16], [1.89, 5.97, 20.18], [6.94, 9.66, 20.54], [4.35, 1.93, 20.47], [3.53, 4.47, 20.86], [4.69, 9.38, 20.98], [2.44, 1.24, 21.03], [6.58, 6.16, 21.11], [1.73, 3.16, 21.22], [2.9, 7.92, 21.3], [0.49, 0.7, 21.39], [6.08, 2.87, 21.66], [4.61, 6.48, 22.18], [7.29, 7.75, 22.06], [4.28, 3.67, 23.04], [6.78, 4.91, 22.82], [5.35, 8.61, 23.2], [2.41, 1.28, 23.12], [1.81, 3.62, 23.83], [3.07, 8.74, 23.46], [0.58, 0.39, 23.44], [5.0, 5.33, 23.89], [6.68, 1.88, 24.75], [1.69, 7.19, 24.23], [5.24, 0.14, 23.1], [4.31, 1.74, 24.16], [2.92, 5.38, 24.72], [6.25, 6.67, 24.88], [6.74, 0.89, 44.55], [4.07, 9.77, 44.58], [5.52, 9.25, 43.73], [2.48, 9.61, 43.71], [2.94, 7.84, 43.07], [7.29, 9.1, 43.08], [2.94, 10.05, 42.0], [5.17, 8.73, 42.01], [1.37, 1.71, 41.33], [3.5, 8.38, 41.33], [4.1, 6.78, 40.58], [1.86, 8.09, 40.56], [4.09, 9.0, 39.63], [0.85, 0.99, 39.64], [2.49, 0.66, 38.89], [5.8, 0.66, 38.89], [7.97, 9.13, 38.14], [3.01, 7.09, 38.13], [6.39, 1.27, 37.19], [3.62, 10.04, 37.2], [5.26, 9.74, 36.44], [1.96, 9.74, 36.44], [2.52, 8.12, 35.69], [6.91, 9.44, 35.69], [0.94, 0.26, 34.75], [4.77, 9.03, 34.76], [0.94, 2.01, 34.0], [3.12, 8.73, 34.0], [3.68, 7.11, 33.25], [1.46, 8.44, 33.24], [3.71, 9.35, 32.31], [0.45, 1.3, 32.32], [2.09, 1.0, 31.56], [4.27, 7.73, 31.56], [7.61, 9.48, 30.82], [2.61, 7.39, 30.8], [4.85, 8.3, 29.87], [1.61, 0.28, 29.9], [4.86, 10.01, 29.19], [6.6, 0.05, 29.14], [2.12, 8.45, 28.47], [3.75, 6.37, 28.34], [0.62, 0.58, 27.35], [4.43, 9.35, 27.48], [6.23, 9.08, 26.84], [2.74, 8.88, 26.84], [3.42, 7.52, 25.94], [7.74, 8.78, 25.89], [5.61, 7.62, 44.55], [1.33, 6.41, 44.58], [2.78, 5.88, 43.73], [6.35, 6.24, 43.71], [6.81, 4.48, 43.07], [4.55, 5.74, 43.08], [6.81, 6.69, 42.0], [2.43, 5.37, 42.01], [6.85, 8.44, 41.33], [7.37, 5.01, 41.33], [1.35, 3.42, 40.58], [5.73, 4.73, 40.56], [1.34, 5.64, 39.63], [6.33, 7.72, 39.64], [1.36, 7.38, 38.89], [4.67, 7.38, 38.89], [5.23, 5.76, 38.14], [6.88, 3.72, 38.13], [5.27, 8.0, 37.19], [7.49, 6.67, 37.2], [2.52, 6.38, 36.44], [5.83, 6.38, 36.44], [6.39, 4.76, 35.69], [4.17, 6.08, 35.69], [6.42, 6.99, 34.75], [2.03, 5.67, 34.76], [6.42, 8.73, 34.0], [6.98, 5.37, 34.0], [0.93, 3.75, 33.25], [5.33, 5.07, 33.24], [0.97, 5.98, 32.31], [5.93, 8.02, 32.32], [7.58, 7.73, 31.56], [1.53, 4.36, 31.56], [4.84, 6.1, 30.81], [6.48, 4.05, 30.79], [2.08, 4.98, 29.85], [7.08, 7.02, 29.86], [2.11, 6.67, 29.11], [5.41, 6.66, 29.11], [6.04, 5.09, 28.35], [1.01, 3.0, 28.32], [6.0, 7.33, 27.41], [1.62, 6.09, 27.28], [3.29, 5.69, 26.54], [6.52, 5.66, 26.56], [7.24, 4.15, 25.83], [4.89, 5.01, 26.01], [2.87, 4.26, 44.55], [5.2, 3.05, 44.58], [6.65, 2.52, 43.73], [3.61, 2.88, 43.71], [4.06, 1.11, 43.07], [1.81, 2.38, 43.08], [4.06, 3.32, 42.0], [6.3, 2.01, 42.01], [4.11, 5.07, 41.33], [4.63, 1.65, 41.33], [5.22, 0.05, 40.58], [2.99, 1.37, 40.56], [5.21, 2.28, 39.63], [3.59, 4.35, 39.64], [5.23, 4.02, 38.89], [1.93, 4.02, 38.89], [2.49, 2.4, 38.14], [4.14, 0.36, 38.13], [2.52, 4.63, 37.19], [4.74, 3.31, 37.2], [6.39, 3.01, 36.44], [3.08, 3.01, 36.44], [3.65, 1.39, 35.69], [1.43, 2.72, 35.69], [3.68, 3.63, 34.75], [5.9, 2.3, 34.76], [3.68, 5.37, 34.0], [4.24, 2.01, 34.0], [4.8, 0.39, 33.25], [2.58, 1.71, 33.24], [4.84, 2.62, 32.31], [3.19, 4.66, 32.32], [4.84, 4.36, 31.56], [5.4, 1.0, 31.56], [2.1, 2.74, 30.81], [3.74, 0.66, 30.83], [5.98, 1.63, 29.86], [4.35, 3.67, 29.86], [6.0, 3.36, 29.07], [2.65, 3.38, 29.13], [3.24, 1.67, 28.53], [6.56, 9.77, 28.47], [3.24, 3.91, 27.47], [5.51, 2.61, 27.32], [0.64, 2.4, 26.48], [3.79, 2.14, 26.93], [4.37, 0.6, 26.04], [2.4, 2.18, 25.8]], "relaxed_positions_A": [[7.23, 8.72, 6.62], [1.83, 0.02, 6.93], [6.73, 3.78, 6.87], [5.85, 5.8, 7.05], [5.01, 8.51, 7.06], [4.54, 3.34, 7.24], [4.02, 5.23, 7.7], [6.55, 0.04, 7.6], [3.27, 7.06, 7.65], [2.81, 1.87, 7.76], [2.01, 4.48, 8.01], [7.61, 6.91, 7.99], [4.55, 0.5, 8.45], [0.41, 1.94, 8.22], [5.71, 7.8, 9.27], [1.76, 9.22, 9.46], [5.21, 2.7, 9.52], [4.23, 4.99, 9.73], [3.45, 7.73, 9.9], [2.92, 2.48, 10.02], [2.24, 4.38, 10.2], [6.37, 9.46, 10.21], [1.61, 6.29, 10.29], [1.11, 1.11, 10.5], [6.94, 3.71, 10.79], [5.97, 6.06, 10.85], [4.44, 9.7, 11.1], [5.46, 1.05, 11.13], [4.09, 6.96, 12.01], [6.71, 8.41, 12.04], [3.61, 1.97, 12.23], [2.6, 4.27, 12.3], [1.81, 6.9, 12.61], [1.34, 1.7, 12.76], [0.66, 3.6, 12.91], [4.77, 8.64, 12.91], [6.58, 5.5, 13.07], [6.11, 0.3, 13.22], [5.33, 2.93, 13.52], [4.31, 5.23, 13.6], [2.83, 8.88, 13.79], [3.84, 0.24, 13.81], [2.47, 6.16, 14.74], [5.1, 7.61, 14.76], [2.0, 1.17, 14.95], [0.98, 3.47, 15.03], [6.81, 6.1, 15.33], [6.34, 0.9, 15.49], [5.65, 2.8, 15.64], [3.15, 7.84, 15.64], [4.97, 4.7, 15.79], [6.11, 9.59, 15.94], [3.71, 2.13, 16.25], [2.7, 4.43, 16.33], [7.82, 8.08, 16.52], [3.84, 9.53, 16.54], [7.47, 5.36, 17.47], [3.48, 6.81, 17.49], [0.38, 0.37, 17.68], [5.98, 2.67, 17.76], [5.2, 5.3, 18.06], [4.72, 0.1, 18.21], [4.04, 2.0, 18.37], [1.54, 7.04, 18.37], [3.35, 3.9, 18.52], [4.5, 8.79, 18.67], [2.1, 1.33, 18.98], [1.08, 3.63, 19.05], [6.21, 7.28, 19.24], [2.22, 8.73, 19.26], [5.8, 4.58, 20.17], [1.89, 5.98, 20.19], [6.94, 9.65, 20.53], [4.34, 1.93, 20.47], [3.53, 4.46, 20.85], [4.7, 9.38, 20.98], [2.43, 1.24, 21.03], [6.59, 6.17, 21.11], [1.73, 3.16, 21.23], [2.9, 7.93, 21.31], [0.49, 0.7, 21.39], [6.07, 2.87, 21.66], [4.61, 6.49, 22.18], [7.29, 7.75, 22.07], [4.27, 3.68, 23.03], [6.78, 4.92, 22.83], [5.35, 8.62, 23.18], [2.41, 1.28, 23.12], [1.81, 3.61, 23.81], [3.08, 8.74, 23.48], [0.58, 0.39, 23.44], [5.0, 5.34, 23.89], [6.68, 1.89, 24.75], [1.68, 7.19, 24.23], [5.24, 0.15, 23.1], [4.3, 1.73, 24.16], [2.92, 5.38, 24.71], [6.25, 6.68, 24.9], [6.73, 0.9, 44.55], [4.06, 9.78, 44.58], [5.52, 9.25, 43.73], [2.48, 9.61, 43.7], [2.93, 7.85, 43.06], [7.29, 9.11, 43.08], [2.93, 10.06, 42.0], [5.17, 8.74, 42.01], [1.36, 1.72, 41.32], [3.49, 8.38, 41.33], [4.09, 6.79, 40.58], [1.86, 8.1, 40.56], [4.08, 9.01, 39.63], [0.84, 1.0, 39.63], [2.48, 0.66, 38.88], [5.79, 0.66, 38.88], [7.97, 9.13, 38.13], [3.0, 7.09, 38.12], [6.39, 1.28, 37.19], [3.61, 10.04, 37.2], [5.26, 9.74, 36.44], [1.95, 9.74, 36.44], [2.51, 8.13, 35.69], [6.9, 9.45, 35.68], [0.93, 0.27, 34.75], [4.77, 9.04, 34.76], [0.93, 2.01, 34.0], [3.11, 8.74, 34.0], [3.67, 7.12, 33.25], [1.45, 8.44, 33.24], [3.71, 9.35, 32.31], [0.44, 1.3, 32.32], [2.09, 1.01, 31.56], [4.27, 7.73, 31.56], [7.6, 9.48, 30.82], [2.6, 7.4, 30.81], [4.85, 8.31, 29.87], [1.61, 0.29, 29.9], [4.87, 10.01, 29.18], [6.6, 0.06, 29.14], [2.13, 8.46, 28.47], [3.75, 6.37, 28.34], [0.6, 0.58, 27.34], [4.43, 9.35, 27.47], [6.22, 9.08, 26.83], [2.74, 8.89, 26.84], [3.42, 7.53, 25.95], [7.74, 8.77, 25.9], [5.6, 7.63, 44.55], [1.32, 6.41, 44.58], [2.78, 5.89, 43.73], [6.34, 6.25, 43.7], [6.8, 4.48, 43.06], [4.54, 5.75, 43.08], [6.8, 6.69, 42.0], [2.42, 5.38, 42.01], [6.84, 8.44, 41.32], [7.36, 5.02, 41.33], [1.35, 3.42, 40.58], [5.73, 4.73, 40.56], [1.34, 5.65, 39.63], [6.33, 7.72, 39.63], [1.36, 7.39, 38.88], [4.66, 7.39, 38.88], [5.22, 5.77, 38.13], [6.87, 3.73, 38.12], [5.26, 8.0, 37.19], [7.48, 6.68, 37.2], [2.52, 6.38, 36.44], [5.82, 6.38, 36.44], [6.38, 4.76, 35.69], [4.16, 6.09, 35.68], [6.42, 7.0, 34.75], [2.03, 5.67, 34.76], [6.42, 8.74, 34.0], [6.98, 5.38, 34.0], [0.93, 3.76, 33.25], [5.32, 5.08, 33.24], [0.96, 5.99, 32.31], [5.93, 8.03, 32.32], [7.57, 7.73, 31.56], [1.53, 4.37, 31.56], [4.84, 6.1, 30.81], [6.48, 4.05, 30.8], [2.08, 4.98, 29.86], [7.07, 7.03, 29.86], [2.11, 6.68, 29.1], [5.41, 6.67, 29.11], [6.05, 5.09, 28.36], [1.01, 2.99, 28.33], [6.01, 7.33, 27.41], [1.62, 6.08, 27.3], [3.28, 5.68, 26.54], [6.52, 5.66, 26.56], [7.24, 4.14, 25.83], [4.89, 5.01, 26.02], [2.86, 4.26, 44.55], [5.19, 3.05, 44.58], [6.65, 2.53, 43.73], [3.6, 2.89, 43.7], [4.06, 1.12, 43.06], [1.8, 2.38, 43.08], [4.06, 3.33, 42.0], [6.29, 2.01, 42.01], [4.1, 5.08, 41.32], [4.62, 1.66, 41.33], [5.22, 0.06, 40.58], [2.98, 1.37, 40.56], [5.21, 2.28, 39.63], [3.59, 4.36, 39.63], [5.23, 4.03, 38.88], [1.92, 4.03, 38.88], [2.48, 2.41, 38.13], [4.13, 0.37, 38.12], [2.52, 4.64, 37.19], [4.74, 3.32, 37.2], [6.38, 3.02, 36.44], [3.08, 3.02, 36.44], [3.64, 1.4, 35.69], [1.42, 2.72, 35.68], [3.68, 3.63, 34.75], [5.9, 2.31, 34.76], [3.67, 5.38, 34.0], [4.24, 2.01, 34.0], [4.8, 0.39, 33.25], [2.58, 1.72, 33.24], [4.83, 2.63, 32.31], [3.18, 4.67, 32.32], [4.83, 4.37, 31.56], [5.4, 1.01, 31.56], [2.1, 2.75, 30.81], [3.74, 0.66, 30.84], [5.97, 1.64, 29.85], [4.34, 3.67, 29.86], [6.0, 3.37, 29.07], [2.65, 3.39, 29.13], [3.25, 1.68, 28.54], [6.56, 9.77, 28.47], [3.24, 3.91, 27.47], [5.51, 2.61, 27.33], [0.64, 2.4, 26.47], [3.8, 2.14, 26.93], [4.39, 0.61, 26.05], [2.4, 2.18, 25.8]], "largest_force_eV_per_A": 0.23}, "notes_on_the_results": {"warnings": ["The joined cell has rearranged, moving an atom of O in Ca₂SnO₄ by 1.4 Å, and another search could end elsewhere."]}, "run_times": ["structure search with the learned potential PET-MAD and D3 (242 atoms): 779 s on 16 vCPUs (Intel Xeon).", "r²SCAN+rVV10 potentials and edges of a bulk crystal in our DFT code, 2 runs (6 to 14 atoms): 4 to 17 s each on 16 vCPUs (AMD EPYC, Intel Xeon).", "HSE06 band edges of a bulk crystal in our DFT code, 2 runs (6 to 14 atoms): 5 to 13 s each on 16 vCPUs (AMD EPYC).", "r²SCAN+rVV10 relaxation of a slab in our DFT code, 3 runs (98 to 242 atoms): 103 to 1,966 s each on 16 vCPUs (AMD EPYC, Intel Xeon).", "r²SCAN+rVV10 single point of a slab in our DFT code, 3 runs (98 to 242 atoms): 42 to 283 s each on 16 vCPUs (AMD EPYC, Intel Xeon)."]}